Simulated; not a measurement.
{"property": "segregation of a dopant, solute or vacancy to a planar fault", "host": "Ir", "host_structure": "fcc", "fault": "top of the slip by 1/6[1 1 -2] on (1 1 1)", "guest": "Li on a site of Ir", "series": ["Guests on sites of Ir at the top of the slip by 1/6[1 1 -2] on (1 1 1) in fcc Ir"], "definition": "A segregation energy is that of the cell with the guest at a site, less that with it at the reference, 10.0 Å from the fault's middle. A negative one means that the fault binds the guest. The crystal has slipped by 0.58 of the vector, where its energy is highest, so a negative one lowers the barrier to slip.", "method": "r²SCAN, with plane waves and PAW, in a fixed periodic cell of 120 sites, in which the faults lie 22 Å apart and the guest 9.4 Å from its images. The learned potential PET-MAD, which knows no charge, relaxed 15 starts, with the guest or its neighbours pushed off each site. r²SCAN relaxed every atom, from each ideal site, keeping each start's symmetry, with each atomic plane's centre held sideways. The plane waves faded out smoothly about a cutoff of 570 eV, with Gaussian smearing of 0.2 eV, and energies are taken to zero width. It was relaxed on 4×4×1 k-points, and its energy is on 7×7×2. The DFT code's search for lower electronic states ran on each final structure, on the coarser mesh, and included magnetic ones. PBEsol and RPBE repeated the main sites as single points on r²SCAN's structures, at 330 and 330 eV. The structures were scaled by 0.996 for PBEsol and 1.011 for RPBE, which brings the pure host to that functional's own volume. There is no spin–orbit coupling, and no vibration or temperature. Neighbours are listed out to 3.32 Å, or to 1.22 times the nearest one's distance if that is more.", "known_errors": "These segregation energies haven't been checked against measurements. Wider or longer cells, or denser k-meshes, moved the energies of ten substitutional solutes in nonmagnetic elemental metals by 0.005 eV (5%) on average, and at most by 0.02. Larger cells weren't tried in compounds. A search with three times the starts and no symmetry changed one of 13 cases drawn at random, none of them an interstitial, by over 0.01 eV. That was Ni in TiN, by 0.06, which can leave its site in several directions. A metal's expansion is an estimate, corrected by the finer mesh's stress and a guessed stiffness, and can differ by 0.05 Å from its relaxed structure's.", "segregation_energy_on_the_site_nearest_the_fault's_middle_eV": {"r2SCAN": -0.114, "PBEsol": -0.13, "RPBE": -0.118}, "agreement": "The methods agree on the sign. They span 0.016, or 13% of their mean size.", "sites": [{"height_ang": -1.16, "segregation_energy_eV": {"r2SCAN": -0.114, "PBEsol": -0.13, "RPBE": -0.118}, "r2SCAN": {"without_the_guest": {"neighbours_ang": "2 Ir at 2.695, 3 Ir at 2.707, 6 Ir at 2.719, 1 Ir at 3.220", "bader_charge_e": -0.02}, "neighbours_ang": "2 Ir at 2.666, 2 Ir at 2.678, 2 Ir at 2.705, 2 Ir at 2.720, 2 Ir at 2.725, 1 Ir at 2.757, 1 Ir at 3.162, 1 Ir at 3.315", "move_off_the_site_ang": 0.05, "bader_charge_e": 0.85, "segregation_on_the_coarser_mesh_eV": -0.081}}, {"height_ang": -3.37, "segregation_energy_eV": {"r2SCAN": -0.064, "PBEsol": -0.041, "RPBE": -0.043}, "r2SCAN": {"without_the_guest": {"neighbours_ang": "3 Ir at 2.707, 9 Ir at 2.718", "bader_charge_e": 0.02}, "neighbours_ang": "4 Ir at 2.678, 3 Ir at 2.692, 1 Ir at 2.698, 4 Ir at 2.710", "move_off_the_site_ang": 0.02, "bader_charge_e": 0.85, "segregation_on_the_coarser_mesh_eV": -0.061}}, {"height_ang": -5.58, "segregation_energy_eV": {"r2SCAN": 0.06}, "r2SCAN": {"without_the_guest": {"neighbours_ang": "12 Ir at 2.718", "bader_charge_e": 0.0}, "neighbours_ang": "2 Ir at 2.692, 4 Ir at 2.698, 3 Ir at 2.703, 3 Ir at 2.709", "move_off_the_site_ang": 0.01, "bader_charge_e": 0.85, "segregation_on_the_coarser_mesh_eV": 0.066}}, {"height_ang": -7.8, "segregation_energy_eV": {"r2SCAN": 0.019}, "r2SCAN": {"without_the_guest": {"neighbours_ang": "12 Ir at 2.719", "bader_charge_e": 0.0}, "neighbours_ang": "6 Ir at 2.697, 6 Ir at 2.708", "move_off_the_site_ang": 0.0, "bader_charge_e": 0.85, "segregation_on_the_coarser_mesh_eV": 0.02}}, {"height_ang": -10.02, "role": "the reference", "stands_at_eV": 0.0, "r2SCAN": {"without_the_guest": {"neighbours_ang": "12 Ir at 2.719", "bader_charge_e": 0.0}, "neighbours_ang": "6 Ir at 2.696, 6 Ir at 2.707", "move_off_the_site_ang": 0.0, "bader_charge_e": 0.85}}], "change_in_the_fault's_energy_for_each_percent_of_those_sites_mJ_per_m2": {"about": "It's an estimate for dilute guests spread at random, with no segregation. One part sums the energies on the 6 atomic planes of Ir nearest the fault, and is uncertain by about 2.9, from the reference alone. The other is from the fault's own stress, as each per cent changes the lattice by −0.062%, taken as alike along all axes.", "r2SCAN": -5.8, "its_parts": {"from_the_sites": -5.9, "from_the_lattice": 0.0}}, "relaxation_volume_at_the_reference_from_the_cell's_pressure_r2SCAN_ang3": -2.6, "clean_fault_r2SCAN": {"energy_mJ_per_m2": 730, "expansion_along_the_normal_ang": 0.07, "volume_for_each_site_ang3": 14.26}, "perfect_crystal_r2SCAN": {"space_group": "Fm-3m (225)", "unstrained_cell_to_which_the_indices_refer": {"a_ang": 3.845, "b_ang": 3.845, "c_ang": 3.845, "alpha": 90.0, "beta": 90.0, "gamma": 90.0}, "bulk_modulus_at_fixed_shape_and_sites_GPa": 377}, "structures_r2SCAN": {"about": "The atoms are those nearest the guest, in Å from it, with z along the fault's normal.", "cell_ang": [[8.157, -4.709, 0.0], [0.0, 9.419, 0.0], [-0.571, 1.24, 22.269]], "at_a_height_of_-1.16_ang": ["Li 0.000 0.000 0.000", "Ir -0.595 1.245 2.281", "Ir 0.781 -1.140 2.281", "Ir 1.323 2.328 -0.035", "Ir 2.679 -0.020 -0.035", "Ir -0.023 1.542 -2.223", "Ir 1.324 -0.791 -2.223", "Ir -1.367 -2.351 -0.052", "Ir -2.721 -0.010 -0.054", "Ir -1.397 2.338 -0.050", "Ir 1.327 -2.380 -0.050", "Ir -1.376 -0.795 -2.253", "Ir -1.933 -1.116 2.240", "Ir 2.102 1.212 2.259", "Ir 2.677 1.545 -2.226", "Ir -2.725 1.550 -2.233", "Ir -0.020 -3.137 -2.232", "Ir -3.309 1.226 2.267", "Ir -0.594 -3.479 2.268", "Ir 0.767 3.577 2.272", "Ir 3.480 -1.126 2.274", "Ir -0.593 -0.343 4.458", "Ir -1.955 3.575 2.275", "Ir 2.121 -3.483 2.273", "Ir 4.056 2.341 -0.037", "Ir -0.026 4.691 -0.046", "Ir 4.051 -2.370 -0.045", "Ir 4.052 -0.801 -2.240", "Ir -1.377 3.911 -2.244", "Ir 2.697 -3.150 -2.244"], "at_the_reference": ["Li 0.000 0.000 0.000", "Ir 1.347 2.334 -0.001", "Ir -1.348 -2.334 0.000", "Ir 2.696 0.000 -0.002", "Ir 1.348 -2.336 0.001", "Ir -2.697 0.000 0.000", "Ir -1.349 2.336 0.000", "Ir -0.001 -1.562 2.210", "Ir 1.352 -0.779 -2.212", "Ir -1.353 0.780 2.212", "Ir 0.000 1.561 -2.211", "Ir 1.353 0.782 2.211", "Ir -1.353 -0.782 -2.212", "Ir 2.704 -1.562 2.204", "Ir 2.705 1.562 -2.204", "Ir -2.705 -1.562 2.203", "Ir -0.001 -3.124 -2.204", "Ir -2.705 1.562 -2.205", "Ir -0.001 3.124 2.203", "Ir 1.357 0.783 -4.435", "Ir 0.000 1.567 4.437", "Ir 2.721 3.136 2.214", "Ir 4.076 -0.789 -2.215", "Ir -1.358 -0.784 4.436", "Ir 0.000 -1.567 -4.436", "Ir 1.358 -0.784 4.436", "Ir -4.076 0.790 2.213", "Ir -1.359 0.784 -4.436", "Ir -2.721 -3.136 -2.216", "Ir 1.355 -3.926 2.214"]}, "run_times": ["r²SCAN relaxation of the perfect crystal, in the DFT code (1 atoms): 14 s on 8 vCPUs (AMD EPYC).", "r²SCAN single points of the perfect crystal, in the DFT code (10 atoms): 239 s on 8 vCPUs (AMD EPYC).", "r²SCAN relaxations and single points along a slip, in the DFT code, 2 runs (10 atoms): 245 to 1,993 s each on 16 vCPUs (AMD EPYC).", "a search of a guest's sites and forms on the learned potential PET-MAD (120 atoms): 55 s on 16 vCPUs (AMD EPYC).", "r²SCAN runs of the wide cell without a guest, in the DFT code, 2 runs (120 atoms): 407 to 1,418 s each on 16 vCPUs (AMD EPYC, Intel Xeon).", "r²SCAN relaxation and single point of a guest at one site, in the DFT code, 5 runs (120 atoms): 1,071 to 2,329 s each on 32 vCPUs (AMD EPYC, Intel Xeon).", "PBEsol search for the perfect crystal's volume, in the DFT code (1 atoms): 5 s on 8 vCPUs (AMD EPYC).", "PBEsol single points on r²SCAN's structures, in the DFT code, 3 runs (120 atoms): 590 to 642 s each on 16 vCPUs (AMD EPYC).", "RPBE search for the perfect crystal's volume, in the DFT code (1 atoms): 4 s on 8 vCPUs (AMD EPYC).", "RPBE single points on r²SCAN's structures, in the DFT code, 3 runs (120 atoms): 546 to 1,137 s each on 16 vCPUs (AMD EPYC, Intel Xeon)."]}